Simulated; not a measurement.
{"material": "Pm-3m ScRh₃(100) on F-43m TiPtGe(100)", "family": "metals on semiconductors and insulators", "design": {"substrate": "TiPtGe", "film": "ScRh3", "fit": 1}, "method": "One abrupt interface between two stoichiometric slabs in vacuum, at 0 K, with the film strained to the substrate. Indices are on the axes of each space group's standard setting. Each crystal was relaxed beforehand in r²SCAN+rVV10 in VASP. The learned potential PET-MAD ranked its faces and endings, and with D3 chose the arrangement, and but for magnetic metals and some other magnets set the film's thinning and inner displacements and each slab's far face, which DFT holds as they are. r²SCAN+rVV10 in our DFT code (PAW, 480 eV, dipole correction) relaxed up to 6 Å on each side of the interface, and the same atoms of each slab alone, for up to three pairs of endings. The values are those of the pair with the highest work of separation less the cost of its two cuts, which is the potential's less what the bare slabs gain in DFT. Band edges are those of the unstrained bulk crystals in HSE06, plus any spin–orbit shift from r²SCAN in VASP, lined up by the atoms' potentials in each slab's middle, and followed to the interface along any field there.", "check_against_measurements": {"summary": "The barriers were compared with published measurements on 249 pairs, whatever face was measured and with a pair's two barriers related by its measured gap, and were 0.45 eV off for electrons and 0.53 for holes (root mean square), with the largest misses on wide gaps. Their differences between two substrates under one metal beat predicting none, though for electrons only narrowly without the gaps of over 5 eV, but those between two metals on one substrate didn't: they were 0.44 eV off against 0.38, though 70% of those measured at 0.2 eV or more had the right sign. The works were compared with those of 62 pairs, mostly from liquid drops on ceramics or glass and then raised by 28% (the median by which the solid metals' calculated surface energies exceed their liquids' measured surface tensions), and were 0.76 J/m² too high on average, most of all on nitrides, SiC and diamond, and their differences were worse than predicting none (1.04 against 0.54 J/m²). The dipole is unchecked. Where two metals' barriers were calculated to differ by 0.65 eV or more, the measured difference was typically a third of that, so a ranking of metals is the calculation's, and may not hold in real contacts. The 25 electron barriers that were calculated at 0.6 eV or less, with 1.5 eV or more for holes, were 0.5 eV too low on average. About a fifth of the library was added after this comparison: most of its magnets, ordered alloys and semimetals, every crystal of over 24 atoms, and those with Pr, Nd or a noble gas. Eleven electron barriers with those metals, seven of them Cr's, were then 0.77 eV off, or 0.43 without Cr on BN, which was 2.2 eV too low. Three more were stopped unfinished.", "properties": {"electron barrier": {"bar": "missed, with an error in a change of substrate of 0.63 eV, against a bar of 0.40 and 1.31 for predicting no change", "least_change_taken_as_resolved": "0.65 eV"}, "hole barrier": {"bar": "missed, with an error in a change of substrate of 0.80 eV, against a bar of 0.40 and 1.71 for predicting no change", "least_change_taken_as_resolved": "0.8 eV"}}, "failed": {"a barrier's change between two metals on one substrate": "an error of 0.44 eV, against a bar of 0.40 and 0.38 for predicting no change", "work of separation": "an error in a change of 1.04 J/m², against a bar of 0.45 and 0.54 for predicting no change"}}, "known_limit": "Against measurements of liquid metals on crystals with a gap, this method's works of separation did worse than predicting no change. They are those of ideal, clean faces, and can be many times the measured ones, above all on diamond, SiC and nitrides. Our DFT code often warns that a k-mesh, which is shifted off Γ, lacks the crystal's symmetry. For 107 bulk crystals with that warning, the HSE06 gaps were within 0.1 eV of VASP's. Its effect on the slabs is untested.", "warnings": ["Nothing tests how far the two crystals would react in time, or whether this interface could be grown. Other faces, endings or oxygen contents can give very different values."], "caution": "Some of these results are doubtful; see the notes after them.", "substrate": {"formula": "TiPtGe", "space_group": "F-43m", "lattice_lengths_A": [5.937, 5.937, 5.937], "face": "(100)", "cells_in_the_ending": 2, "outer_planes_before_relaxing": "Pt, Ti₂Ge₂ at 1.5 Å, Pt₂ at 3.0 Å", "on_the_relaxed_bare_face": "each element's outermost atom lies at a depth of 0.0 Å for Pt, 1.0 Å for Ge and 1.1 Å for Ti", "hse06_gap_eV": 1.5, "r2scan_rvv10_gap_without_spin_orbit_coupling_eV": 1.1, "spin_orbit_coupling_included": true, "bare_ionisation_energy_eV": 4.92, "bare_electron_affinity_eV": 3.42}, "film": {"formula": "ScRh3", "space_group": "Pm-3m", "lattice_lengths_A": [3.891, 3.891, 3.891], "face": "(100)", "cells_in_the_ending": 1, "outer_planes_before_relaxing": "Rh₂, ScRh at 1.9 Å", "on_the_relaxed_bare_face": "each element's outermost atom lies at a depth of 0.0 Å for Rh and 2.0 Å for Sc", "note": "The lattice lengths are the unstrained crystal's, and the bare levels the strained film's.", "bare_work_function_eV": 5.02}, "fit": "5 cells of ScRh₃(100) on 4 of TiPtGe(100), with [02-1] along [01-1], in 70.5 Å² and 156 atoms; the film is strained by −3.5% and −3.5% in the plane and +4.0% along its normal", "values": {"electron_barrier_eV": 1.22, "hole_barrier_eV": 0.28, "work_of_separation_J_per_m2": 4.02, "shortest_distance_across_A": 2.46, "interface_dipole_eV": 0.38}, "standard_errors": {}, "definitions": {"electron_barrier_eV": "The substrate's conduction edge less the Fermi level.", "hole_barrier_eV": "The Fermi level less the substrate's valence edge.", "work_of_separation_J_per_m2": "The energy to part the interface into two relaxed slabs, with the film still strained.", "shortest_distance_across_A": "The shortest distance between an atom of the substrate and one of the film.", "interface_dipole_eV": "How far joining raises the film's levels against the substrate's, from where a common vacuum level puts them."}, "search": ["the learned potential PET-MAD, with D3's dispersion, relaxed 32 placings of 2 pairs of endings, and has a work of separation of 4.36 J/m² for this one", "TiPtGe(100) is made neutral by a partly filled outer plane, and ends, before relaxing and in 2 cells of its face, in Pt, Ti₂Ge₂ at 1.5 Å, Pt₂ at 3.0 Å", "ScRh₃ ends, before relaxing and in one cell of its face, in Rh₂, ScRh at 1.9 Å"], "other_endings": ["in the same DFT with ScRh₃ ending in ScRh, Rh₂ at 1.9 Å, which ranks 0.72 J/m² behind: electron barrier 1.09 eV, hole barrier 0.42 eV, dipole −0.03 eV and work of separation 3.29 J/m², with a bare work function of 4.47 eV for ScRh₃ and Rh–Ge nearest across (its joined cell's furthest atom, of Rh, moved 1.09 Å; less sure, for states deep in a bare slab's gap and the start of a reaction or of mixing)"], "bonding": "shortest distance across 2.46 Å (Rh–Ti, the film's atom first); contacts within 1.17 times their covalent radii and 0.7 Å of both atoms' shortest: Rh–Ti 11.3 per nm² at 2.46–2.90 Å, Rh–Ge 11.3 per nm² at 2.52–2.86 Å, Rh–Pt 12.8 per nm² at 2.59–2.99 Å", "structure": {"cell_A": [[0.0, 8.396, 0.0], [-8.396, 0.0, 0.0], [0.0, 0.0, 48.0]], "symbols": "Pt Ti Ge Ti Ge Pt Pt Ti Ge Ti Ge Pt Pt Ti Ge Ti Ge Pt Pt Ti Ge Ti Ge Pt Pt Ti Ge Ti Ge Pt Pt Ti Ge Ti Ge Pt Pt Ti Ge Ti Ge Pt Pt Ti Ge Ti Ge Pt Pt Ti Ge Ti Ge Pt Pt Ti Ge Ti Ge Pt Pt Ti Ge Ti Ge Pt Pt Ti Ge Ti Ge Pt Pt Ti Ge Ti Ge Pt Pt Ti Ge Ti Ge Pt Pt Ti Ge Ti Ge Pt Pt Ti Ge Ti Ge Pt Sc Rh Rh Rh Sc Rh Rh Rh Sc Rh Rh Rh Sc Rh Rh Rh Sc Rh Rh Rh Sc Rh Rh Rh Sc Rh Rh Rh Sc Rh Rh Rh Sc Rh Rh Rh Sc Rh Rh Rh Sc Rh Rh Rh Sc Rh Rh Rh Sc Rh Rh Rh Sc Rh Rh Rh Sc Rh Rh Rh", "substrate_atoms": 96, "positions_from_the_learned_potential_A": [[-0.01, 6.29, 6.75], [-2.3, 6.3, 7.84], [-0.0, 4.06, 7.75], [-1.91, 2.1, 7.84], [-4.2, 4.32, 7.75], [-2.1, 4.2, 9.31], [-6.3, 4.19, 9.31], [-0.0, 0.01, 10.76], [-2.1, 2.1, 10.78], [-8.4, 4.19, 10.76], [-2.1, 6.29, 10.78], [0.0, 6.3, 12.25], [0.0, 2.1, 12.25], [-2.1, 6.3, 13.73], [0.0, 4.2, 13.73], [-2.1, 2.1, 13.73], [0.0, 0.0, 13.73], [-2.1, 4.2, 15.21], [-6.3, 4.2, 15.21], [-0.0, 0.0, 16.7], [-2.1, 2.1, 16.7], [0.0, 4.2, 16.7], [-2.1, 6.3, 16.7], [-0.0, 6.3, 18.18], [-0.0, 2.1, 18.18], [-6.3, 2.1, 19.67], [0.0, 4.2, 19.67], [-2.1, 2.1, 19.67], [0.0, 0.0, 19.67], [-2.1, 4.2, 21.15], [-6.3, 4.2, 21.15], [-0.0, 0.0, 22.63], [-2.1, 2.1, 22.63], [0.0, 4.2, 22.63], [-2.1, 6.3, 22.63], [0.0, 6.3, 24.12], [0.0, 2.1, 24.12], [-6.3, 2.11, 25.59], [-8.39, 4.2, 25.6], [-6.3, 6.31, 25.6], [-8.39, 8.4, 25.59], [-2.07, 4.18, 27.08], [-6.32, 4.18, 27.06], [-0.01, 8.37, 28.68], [-2.1, 2.11, 28.59], [-8.37, 4.24, 28.68], [-6.29, 2.1, 28.59], [-8.39, 2.1, 30.04], [-4.2, 2.09, 6.75], [-6.49, 2.1, 7.84], [-4.2, 8.26, 7.75], [-6.11, 6.3, 7.84], [-0.0, 0.12, 7.75], [-6.3, 8.39, 9.31], [-2.1, 8.39, 9.31], [-4.2, 4.2, 10.76], [-6.3, 6.29, 10.78], [-4.2, 8.39, 10.76], [-6.3, 2.1, 10.78], [-4.2, 2.1, 12.25], [-4.2, 6.3, 12.25], [-6.3, 2.1, 13.73], [-4.2, 0.0, 13.73], [-6.3, 6.3, 13.73], [-4.2, 4.2, 13.73], [-6.3, 0.0, 15.21], [-2.1, 0.0, 15.21], [-4.2, 4.2, 16.7], [-6.3, 6.3, 16.7], [-4.2, 0.0, 16.7], [-6.3, 2.1, 16.7], [-4.2, 2.1, 18.18], [-4.2, 6.3, 18.18], [-2.1, 6.3, 19.67], [-4.2, 0.0, 19.67], [-6.3, 6.3, 19.67], [-4.2, 4.2, 19.67], [-6.3, 0.0, 21.15], [-2.1, 0.0, 21.15], [-4.2, 4.2, 22.63], [-6.3, 6.3, 22.63], [-4.2, 0.0, 22.63], [-6.3, 2.1, 22.63], [-4.2, 2.1, 24.12], [-4.2, 6.3, 24.12], [-2.09, 6.29, 25.6], [-4.19, 0.0, 25.6], [-2.09, 2.1, 25.59], [-4.19, 4.2, 25.6], [-6.32, 0.03, 27.08], [-2.07, 0.02, 27.06], [-4.21, 4.09, 28.53], [-6.39, 6.31, 28.49], [-4.18, 0.13, 28.52], [-1.98, 6.29, 28.49], [-4.18, 6.31, 29.55], [-2.5, 2.96, 41.25], [-8.37, 2.12, 41.22], [-0.82, 3.8, 39.24], [-1.66, 1.28, 39.24], [-2.5, 2.96, 37.22], [-8.38, 2.12, 37.24], [-0.82, 3.76, 35.18], [-1.62, 1.28, 35.18], [-2.52, 2.86, 33.12], [-8.38, 2.12, 32.88], [-1.18, 4.16, 31.07], [-2.12, 0.98, 31.04], [-7.54, 4.63, 41.25], [-5.02, 3.8, 41.22], [-5.86, 5.47, 39.24], [-6.7, 2.96, 39.24], [-7.54, 4.64, 37.22], [-5.02, 3.8, 37.24], [-5.89, 5.47, 35.25], [-6.74, 2.95, 35.19], [-7.66, 4.65, 33.1], [-5.09, 3.87, 33.31], [-6.09, 5.82, 31.24], [-6.28, 3.26, 31.04], [-0.82, 7.99, 41.25], [-6.7, 7.16, 41.22], [-7.54, 0.44, 39.24], [-8.38, 6.31, 39.24], [-0.82, 8.0, 37.22], [-6.7, 7.15, 37.24], [-7.54, 0.47, 35.18], [-8.38, 6.32, 35.18], [-0.69, 7.99, 33.08], [-6.63, 7.18, 33.32], [-7.17, 0.06, 31.06], [-8.38, 6.31, 30.03], [-5.86, 1.28, 41.25], [-3.34, 0.44, 41.22], [-4.18, 2.12, 39.24], [-5.02, 7.99, 39.24], [-5.86, 1.28, 37.22], [-3.34, 0.44, 37.24], [-4.18, 2.12, 35.18], [-5.02, 8.01, 35.24], [-5.84, 1.38, 33.12], [-3.27, 0.37, 33.32], [-4.2, 2.11, 29.99], [-4.66, 8.2, 31.27], [-4.18, 6.31, 41.25], [-1.66, 5.48, 41.22], [-2.5, 7.15, 39.24], [-3.34, 4.64, 39.24], [-4.18, 6.32, 37.22], [-1.66, 5.48, 37.24], [-2.47, 7.16, 35.25], [-3.34, 4.61, 35.24], [-4.18, 6.31, 33.29], [-1.72, 5.45, 33.32], [-2.28, 6.8, 31.24], [-3.7, 4.41, 31.25]], "relaxed_positions_A": [[-0.01, 6.29, 6.75], [-2.3, 6.3, 7.84], [-0.0, 4.06, 7.75], [-1.91, 2.1, 7.84], [-4.2, 4.32, 7.75], [-2.1, 4.2, 9.31], [-6.3, 4.19, 9.31], [-0.0, 0.01, 10.76], [-2.1, 2.1, 10.78], [-8.4, 4.19, 10.76], [-2.1, 6.29, 10.78], [0.0, 6.3, 12.25], [0.0, 2.1, 12.25], [-2.1, 6.3, 13.73], [0.0, 4.2, 13.73], [-2.1, 2.1, 13.73], [0.0, 0.0, 13.73], [-2.1, 4.2, 15.21], [-6.3, 4.2, 15.21], [0.0, 0.0, 16.7], [-2.1, 2.1, 16.7], [0.0, 4.2, 16.7], [-2.1, 6.3, 16.7], [0.0, 6.3, 18.18], [0.0, 2.1, 18.18], [-6.3, 2.1, 19.67], [0.0, 4.2, 19.67], [-2.1, 2.1, 19.67], [0.0, 0.0, 19.67], [-2.1, 4.2, 21.15], [-6.3, 4.2, 21.15], [0.0, 0.0, 22.63], [-2.1, 2.1, 22.63], [0.0, 4.2, 22.63], [-2.1, 6.3, 22.63], [0.0, 6.3, 24.12], [0.0, 2.1, 24.12], [-6.3, 2.1, 25.6], [-8.4, 4.2, 25.6], [-6.3, 6.3, 25.6], [-8.4, 8.4, 25.6], [-2.08, 4.18, 27.09], [-6.31, 4.19, 27.07], [0.0, 8.33, 28.64], [-2.11, 2.09, 28.58], [-8.4, 4.26, 28.66], [-6.29, 2.1, 28.58], [-8.4, 2.09, 29.97], [-4.2, 2.09, 6.75], [-6.49, 2.1, 7.84], [-4.2, 8.26, 7.75], [-6.11, 6.3, 7.84], [-0.0, 0.12, 7.75], [-6.3, 8.39, 9.31], [-2.1, 8.39, 9.31], [-4.2, 4.2, 10.76], [-6.3, 6.29, 10.78], [-4.2, 8.39, 10.76], [-6.3, 2.1, 10.78], [-4.2, 2.1, 12.25], [-4.2, 6.3, 12.25], [-6.3, 2.1, 13.73], [-4.2, 0.0, 13.73], [-6.3, 6.3, 13.73], [-4.2, 4.2, 13.73], [-6.3, 0.0, 15.21], [-2.1, 0.0, 15.21], [-4.2, 4.2, 16.7], [-6.3, 6.3, 16.7], [-4.2, 0.0, 16.7], [-6.3, 2.1, 16.7], [-4.2, 2.1, 18.18], [-4.2, 6.3, 18.18], [-2.1, 6.3, 19.67], [-4.2, 0.0, 19.67], [-6.3, 6.3, 19.67], [-4.2, 4.2, 19.67], [-6.3, 0.0, 21.15], [-2.1, 0.0, 21.15], [-4.2, 4.2, 22.63], [-6.3, 6.3, 22.63], [-4.2, 0.0, 22.63], [-6.3, 2.1, 22.63], [-4.2, 2.1, 24.12], [-4.2, 6.3, 24.12], [-2.09, 6.29, 25.6], [-4.2, 0.0, 25.6], [-2.1, 2.1, 25.6], [-4.19, 4.2, 25.6], [-6.31, 0.01, 27.09], [-2.09, 0.01, 27.07], [-4.21, 4.11, 28.56], [-6.36, 6.3, 28.52], [-4.19, 0.09, 28.55], [-2.03, 6.3, 28.52], [-4.19, 6.3, 29.71], [-2.5, 2.94, 41.34], [-8.37, 2.1, 41.3], [-0.82, 3.78, 39.32], [-1.66, 1.26, 39.32], [-2.5, 2.94, 37.3], [-8.38, 2.1, 37.32], [-0.83, 3.73, 35.27], [-1.61, 1.26, 35.27], [-2.53, 2.84, 33.24], [-8.38, 2.1, 32.97], [-1.04, 4.11, 31.23], [-2.11, 1.15, 31.17], [-7.53, 4.62, 41.34], [-5.02, 3.78, 41.3], [-5.86, 5.46, 39.32], [-6.7, 2.94, 39.32], [-7.54, 4.62, 37.3], [-5.02, 3.78, 37.32], [-5.86, 5.46, 35.33], [-6.75, 2.94, 35.27], [-7.65, 4.62, 33.22], [-5.08, 3.86, 33.39], [-6.14, 5.69, 31.3], [-6.3, 3.07, 31.17], [-0.82, 7.98, 41.34], [-6.69, 7.14, 41.3], [-7.54, 0.42, 39.32], [-8.38, 6.3, 39.32], [-0.82, 7.98, 37.3], [-6.7, 7.14, 37.32], [-7.54, 0.47, 35.26], [-8.38, 6.3, 35.29], [-0.71, 7.98, 33.21], [-6.64, 7.14, 33.4], [-7.31, 0.09, 31.22], [-8.39, 6.31, 30.04], [-5.86, 1.26, 41.34], [-3.34, 0.42, 41.3], [-4.18, 2.1, 39.32], [-5.02, 7.98, 39.32], [-5.86, 1.26, 37.3], [-3.34, 0.42, 37.32], [-4.18, 2.1, 35.27], [-5.02, 7.98, 35.3], [-5.84, 1.37, 33.23], [-3.29, 0.34, 33.4], [-4.21, 2.1, 29.99], [-4.78, 8.21, 31.38], [-4.18, 6.3, 41.34], [-1.66, 5.46, 41.3], [-2.5, 7.14, 39.32], [-3.34, 4.62, 39.32], [-4.18, 6.3, 37.3], [-1.66, 5.46, 37.32], [-2.5, 7.14, 35.33], [-3.34, 4.62, 35.31], [-4.18, 6.29, 33.24], [-1.72, 5.46, 33.4], [-2.25, 6.92, 31.31], [-3.57, 4.39, 31.37]], "largest_force_eV_per_A": 0.066}, "notes_on_the_results": {"warnings": ["Alone, the slab of TiPtGe has states deep in its gap, as a face that isn't fully reconstructed does. Its bare levels, the dipole and the work may therefore be far from a real surface's, and so may the line-up where the crystals hardly bond.", "The joined cell has rearranged, moving an atom of Rh in ScRh₃ by 1.3 Å, and another search could end elsewhere.", "The crystals have begun to react or mix, and the values include that. These atoms have lost at least half of their shortest bonds to their own crystal, and are bonded to the other: 1 Rh of ScRh₃ (from Rh to Ti) and 1 Rh of ScRh₃ (from Sc to Ti)."]}, "run_times": ["structure search with the learned potential PET-MAD and D3 (156 atoms): 348 s on 16 vCPUs (AMD EPYC).", "r²SCAN+rVV10 potentials and edges of a bulk crystal in our DFT code (3 atoms): 5 s on 16 vCPUs (AMD EPYC).", "HSE06 band edges of a bulk crystal in our DFT code (3 atoms): 8 s on 16 vCPUs (AMD EPYC).", "r²SCAN+rVV10 relaxation of a slab in our DFT code, 5 runs (60 to 156 atoms): 43 to 978 s each on 16 vCPUs (AMD EPYC, Intel Xeon).", "r²SCAN+rVV10 single point of a slab in our DFT code, 2 runs (156 atoms): 357 to 395 s each on 60 vCPUs (Intel Xeon).", "r²SCAN+rVV10 single point of a slab in our DFT code, 3 runs (60 to 96 atoms): 41 to 171 s each on 16 vCPUs (AMD EPYC, Intel Xeon)."]}